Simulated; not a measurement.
{"material": "I4/mcm SrS₂(112) on I-42d AgGaS₂(101)", "family": "junctions of semiconductors and insulators", "design": {"substrate": "AgGaS2", "film": "SrS2", "fit": 1}, "method": "One abrupt interface between two stoichiometric slabs in vacuum, at 0 K, with the film strained to the substrate. Indices are on the axes of each space group's standard setting. Each crystal was relaxed beforehand in r²SCAN+rVV10 in VASP. The learned potential PET-MAD ranked its faces and endings, and with D3 chose the arrangement, and but for magnetic metals and some other magnets set the film's thinning and inner displacements and each slab's far face, which DFT holds as they are. r²SCAN+rVV10 in our DFT code (PAW, 480 eV, dipole correction) relaxed up to 6 Å on each side of the interface, and the same atoms of each slab alone, for up to three pairs of endings. The values are those of the pair with the highest work of separation less the cost of its two cuts, which is the potential's less what the bare slabs gain in DFT. Band edges are those of the unstrained bulk crystals in HSE06, plus any spin–orbit shift from r²SCAN in VASP, lined up by the atoms' potentials in each slab's middle, and followed to the interface along any field there.", "check_against_measurements": {"summary": "The valence offsets were compared with published measurements on 103 pairs, whatever face was measured, and the conduction offsets on 40, many of them derived from measured gaps. They were 0.91 and 0.93 eV off (root mean square). Half of the valence offsets were within 0.38 eV, but 19 missed by over 1 eV, and the worst by 3.9 eV. Sorted afterwards, those with a face that is said to be made neutral by a partly filled plane, or with a warning of a field, did no better than predicting no change, and those with a gap of over 6 eV were about 1.2 eV off. The work and the dipole are unchecked. About a fifth of the library was added after this comparison: most of its magnets, ordered alloys and semimetals, every crystal of over 24 atoms, and those with Pr, Nd or a noble gas.", "properties": {"valence offset": {"bar": "missed, with a mean error in a change of 0.92 eV, against a bar of 0.35 and 1.76 for predicting no change", "least_change_taken_as_resolved": "0.95 eV"}, "conduction offset": {"bar": "missed, with a mean error in a change of 0.70 eV, against a bar of 0.35 and 1.42 for predicting no change", "least_change_taken_as_resolved": "0.95 eV"}}}, "known_limit": "Our DFT code often warns that a k-mesh, which is shifted off Γ, lacks the crystal's symmetry. For 107 bulk crystals with that warning, the HSE06 gaps were within 0.1 eV of VASP's. Its effect on the slabs is untested.", "warnings": ["Nothing tests how far the two crystals would react in time, or whether this interface could be grown. Other faces, endings or oxygen contents can give very different values."], "substrate": {"formula": "AgGaS2", "space_group": "I-42d", "lattice_lengths_A": [5.735, 5.735, 10.313], "face": "(101)", "cells_in_the_ending": 1, "outer_planes_before_relaxing": "S, Ga at 0.4 Å, S at 1.1 Å, Ga at 1.7 Å", "on_the_relaxed_bare_face": "each element's outermost atom lies at a depth of 0.0 Å for S, 1.0 Å for Ga and 2.8 Å for Ag", "hse06_gap_eV": 2.27, "r2scan_rvv10_gap_without_spin_orbit_coupling_eV": 1.56, "spin_orbit_coupling_included": true, "bare_ionisation_energy_eV": 6.57, "bare_electron_affinity_eV": 4.29}, "film": {"formula": "SrS2", "space_group": "I4/mcm", "lattice_lengths_A": [6.103, 6.103, 7.635], "face": "(112)", "cells_in_the_ending": 1, "outer_planes_before_relaxing": "S, Sr₂S₂ at 0.7 Å, S at 1.4 Å, S at 2.9 Å", "on_the_relaxed_bare_face": "each element's outermost atom lies at a depth of 0.0 Å for S and 0.7 Å for Sr", "note": "The lattice lengths are the unstrained crystal's, and the bare levels the strained film's.", "hse06_gap_eV": 2.38, "r2scan_rvv10_gap_without_spin_orbit_coupling_eV": 1.68, "spin_orbit_coupling_included": true, "bare_ionisation_energy_eV": 4.36, "bare_electron_affinity_eV": 1.98}, "fit": "2 cells of SrS₂(112) on 3 of AgGaS₂(101), with [3-1-1] along [1-3-1], in 101.5 Å² and 204 atoms; the film is strained by +2.4% and −0.3% in the plane and −0.8% along its normal", "values": {"valence_offset_eV": 0.54, "conduction_offset_eV": 0.65, "work_of_separation_J_per_m2": 0.97, "shortest_distance_across_A": 2.34, "interface_dipole_eV": -1.67, "alignment": "staggered (type II), with the lower conduction edge in AgGaS₂ and the higher valence edge in SrS₂"}, "standard_errors": {}, "definitions": {"valence_offset_eV": "The film's valence edge less the substrate's.", "conduction_offset_eV": "The film's conduction edge less the substrate's.", "work_of_separation_J_per_m2": "The energy to part the interface into two relaxed slabs, with the film still strained.", "shortest_distance_across_A": "The shortest distance between an atom of the substrate and one of the film.", "interface_dipole_eV": "How far joining raises the film's levels against the substrate's, from where a common vacuum level puts them."}, "search": ["the learned potential PET-MAD, with D3's dispersion, relaxed 64 placings of 2 pairs of endings, and has a work of separation of 0.98 J/m² for this one", "AgGaS₂ ends, before relaxing and in one cell of its face, in S, Ga at 0.4 Å, S at 1.1 Å, Ga at 1.7 Å", "SrS₂ ends, before relaxing and in one cell of its face, in S, Sr₂S₂ at 0.7 Å, S at 1.4 Å, S at 2.9 Å"], "other_endings": ["in the same DFT with AgGaS₂ ending in Ag, S at 0.6 Å, Ag at 1.3 Å, S at 2.1 Å, which ranks 0.05 J/m² behind: valence offset +0.58 eV, conduction offset +0.68 eV, dipole −1.28 eV and work of separation 0.92 J/m², with a bare ionisation energy of 6.22 eV for AgGaS₂ and S–Ag nearest across (its joined cell's furthest atom, of Ag, moved 1.13 Å)"], "bonding": "shortest distance across 2.34 Å (S–Ga, the film's atom first); contacts within 1.17 times their covalent radii and 0.7 Å of both atoms' shortest: S–Ga 3.0 per nm² at 2.34–2.41 Å, Sr–S 5.9 per nm² at 2.85–3.22 Å", "structure": {"cell_A": [[8.602, 5.9, 0.0], [-8.602, 5.9, 0.0], [0.0, 0.0, 57.6]], "symbols": "Ag S Ag S Ga S Ga S Ag S Ag S Ga S Ga S Ag S Ag S Ga S Ga S Ag S Ag S Ga S Ga S Ag S Ag S Ga S Ga S Ag S Ag S Ga S Ga S Ag S Ag S Ga S Ga S Ag S Ag S Ga S Ga S Ag S Ag S Ga S Ga S Ag S Ag S Ga S Ga S Ag S Ag S Ga S Ga S Ag S Ag S Ga S Ga S Ag S Ag S Ga S Ga S Ag S Ag S Ga S Ga S Ag S Ag S Ga S Ga S S Sr Sr S S S S Sr Sr S S S S Sr Sr S S S S Sr Sr S S S S Sr Sr S S S S Sr Sr S S S S Sr Sr S S S S Sr Sr S S S S Sr Sr S S S S Sr Sr S S S S Sr Sr S S S S Sr Sr S S S S Sr Sr S S S S Sr Sr S S S", "substrate_atoms": 120, "positions_from_the_learned_potential_A": [[-0.18, 10.18, 7.42], [-4.86, 5.69, 6.96], [2.59, 7.01, 8.21], [1.55, 9.27, 8.74], [-5.65, 5.21, 9.0], [-1.19, 6.99, 9.73], [-0.0, 8.84, 10.38], [-4.31, 4.65, 10.8], [2.89, 6.56, 11.6], [1.22, 8.38, 12.24], [-5.73, 4.3, 12.87], [-1.43, 6.23, 13.69], [-0.0, 7.95, 14.12], [-4.08, 3.87, 14.75], [-0.0, 11.59, 15.38], [1.43, 7.41, 15.81], [2.87, 9.34, 16.63], [-7.39, 5.26, 17.26], [-0.0, 7.09, 17.88], [-4.3, 3.12, 18.7], [-0.0, 10.73, 19.14], [1.65, 6.66, 19.76], [2.87, 8.48, 20.39], [1.43, 10.2, 20.83], [-0.0, 6.23, 21.64], [-1.65, 8.05, 22.27], [-0.0, 9.87, 22.9], [1.43, 5.9, 23.71], [2.87, 7.62, 24.15], [1.65, 9.44, 24.77], [-5.73, 5.37, 25.4], [-1.44, 7.06, 25.87], [0.11, 8.9, 26.75], [-4.51, 4.89, 27.23], [2.98, 6.66, 27.99], [1.45, 8.53, 28.87], [-5.79, 4.47, 29.06], [-1.19, 6.19, 30.17], [-0.14, 8.21, 30.51], [-4.19, 4.17, 30.59], [2.69, 4.28, 7.42], [6.6, 5.69, 6.96], [-3.15, 7.01, 8.21], [4.42, 3.37, 8.74], [5.82, 5.21, 9.0], [-6.92, 6.99, 9.73], [2.86, 2.94, 10.38], [-1.44, 10.55, 10.8], [-2.85, 6.56, 11.6], [-4.52, 8.38, 12.24], [5.73, 4.3, 12.87], [-7.17, 6.23, 13.69], [2.87, 2.05, 14.12], [-1.22, 9.77, 14.75], [2.87, 5.69, 15.38], [-4.3, 7.41, 15.81], [-2.87, 9.34, 16.63], [4.08, 5.26, 17.26], [-5.73, 7.09, 17.88], [-1.43, 9.02, 18.7], [2.87, 4.83, 19.14], [-4.08, 6.66, 19.76], [-2.87, 8.48, 20.39], [4.3, 4.3, 20.83], [-5.73, 6.23, 21.64], [1.22, 2.15, 22.27], [2.87, 3.97, 22.9], [-4.3, 5.9, 23.71], [-2.87, 7.62, 24.15], [4.52, 3.54, 24.77], [5.73, 5.37, 25.4], [1.49, 1.24, 25.82], [2.98, 3.14, 26.8], [7.03, 4.9, 27.19], [-2.65, 6.51, 28.06], [-4.05, 8.55, 28.75], [5.83, 4.55, 29.07], [-7.0, 6.27, 29.79], [2.86, 2.22, 30.24], [-1.2, 10.23, 30.68], [-3.05, 4.28, 7.42], [0.87, 5.69, 6.96], [-0.28, 1.11, 8.21], [-1.32, 3.37, 8.74], [0.08, 5.21, 9.0], [4.55, 6.99, 9.73], [-2.87, 2.94, 10.38], [1.43, 4.65, 10.8], [0.02, 0.66, 11.6], [-1.65, 2.48, 12.24], [-0.0, 4.3, 12.87], [4.3, 6.23, 13.69], [-2.87, 2.05, 14.12], [1.65, 3.87, 14.75], [-2.87, 5.69, 15.38], [-1.43, 1.51, 15.81], [-0.0, 3.44, 16.63], [-1.65, 5.26, 17.26], [5.73, 7.09, 17.88], [1.43, 3.12, 18.7], [-2.87, 4.83, 19.14], [7.39, 6.66, 19.76], [-0.0, 2.58, 20.39], [-1.43, 4.3, 20.83], [5.73, 6.23, 21.64], [4.08, 8.05, 22.27], [-2.87, 3.97, 22.9], [7.17, 5.9, 23.71], [-0.0, 1.72, 24.15], [-1.22, 3.54, 24.77], [-0.0, 5.37, 25.4], [4.32, 7.1, 25.87], [-2.75, 3.07, 26.78], [1.22, 4.94, 27.25], [0.03, 0.85, 27.83], [-1.3, 2.74, 28.86], [0.07, 4.53, 29.19], [4.61, 6.27, 29.92], [-2.9, 2.32, 30.46], [1.91, 4.24, 30.47], [-5.34, 5.36, 50.64], [1.14, 1.38, 49.86], [5.37, 7.29, 49.85], [0.01, 4.38, 49.95], [-2.11, 4.39, 49.96], [-5.35, 3.7, 49.34], [-1.05, 1.88, 47.81], [-3.2, 4.06, 47.13], [1.1, 4.06, 47.12], [4.3, 7.03, 47.1], [2.2, 7.03, 47.11], [-1.06, 6.18, 46.42], [-5.33, 4.51, 44.96], [-7.51, 6.64, 44.28], [5.4, 6.67, 44.27], [-0.0, 3.67, 44.27], [-2.11, 3.73, 44.29], [3.22, 8.79, 43.6], [-1.03, 1.2, 42.12], [-3.21, 3.33, 41.45], [1.1, 3.36, 41.43], [-4.3, 6.26, 41.43], [-6.41, 6.32, 41.45], [-1.08, 5.48, 40.77], [-5.33, 3.79, 39.28], [1.09, 5.92, 38.61], [-3.2, 5.95, 38.6], [-0.0, 2.95, 38.6], [-2.11, 3.01, 38.61], [3.22, 8.07, 37.93], [-1.04, 6.34, 36.44], [-3.26, 2.62, 35.76], [1.07, 2.6, 35.77], [-4.31, 5.63, 35.77], [-6.42, 5.63, 35.73], [-1.05, 4.72, 35.08], [3.19, 9.05, 33.78], [1.12, 5.24, 33.03], [-3.14, 5.31, 32.97], [-0.03, 2.24, 32.86], [-2.12, 2.18, 32.73], [3.19, 7.39, 32.49], [3.26, 5.36, 50.64], [1.14, 7.28, 49.86], [-3.23, 7.29, 49.85], [0.01, 10.28, 49.95], [-2.11, 10.29, 49.96], [3.25, 3.7, 49.34], [-1.05, 7.78, 47.81], [5.4, 4.06, 47.13], [1.1, 9.96, 47.12], [-4.3, 7.03, 47.1], [-6.41, 7.03, 47.11], [7.54, 6.18, 46.42], [3.27, 4.51, 44.96], [1.09, 6.64, 44.28], [-3.2, 6.67, 44.27], [-0.0, 9.57, 44.27], [-2.11, 9.63, 44.29], [3.22, 2.89, 43.6], [-1.03, 7.1, 42.12], [-3.21, 9.23, 41.45], [1.1, 9.26, 41.43], [4.3, 6.26, 41.43], [2.19, 6.32, 41.45], [7.52, 5.48, 40.77], [3.27, 3.79, 39.28], [-7.51, 5.92, 38.61], [5.4, 5.95, 38.6], [-0.0, 8.85, 38.6], [-2.11, 8.91, 38.61], [-5.38, 8.07, 37.93], [7.55, 6.38, 36.39], [-3.18, 8.57, 35.84], [1.09, 8.57, 35.78], [4.31, 5.58, 35.76], [2.2, 5.58, 35.82], [-1.07, 10.7, 34.99], [3.3, 3.12, 33.7], [-7.53, 5.28, 32.75], [5.34, 5.2, 32.81], [0.02, 8.06, 32.89], [-2.07, 8.09, 33.12], [-5.29, 7.39, 32.4]], "relaxed_positions_A": [[-0.18, 10.18, 7.42], [-4.86, 5.69, 6.96], [2.59, 7.01, 8.21], [1.55, 9.27, 8.74], [-5.65, 5.21, 9.0], [-1.19, 6.99, 9.73], [-0.0, 8.84, 10.38], [-4.31, 4.65, 10.8], [2.89, 6.56, 11.6], [1.22, 8.38, 12.24], [-5.73, 4.3, 12.87], [-1.43, 6.23, 13.69], [0.0, 7.95, 14.12], [-4.08, 3.87, 14.75], [0.0, 11.59, 15.38], [1.43, 7.41, 15.81], [2.87, 9.34, 16.63], [-7.39, 5.26, 17.26], [0.0, 7.09, 17.88], [-4.3, 3.12, 18.7], [0.0, 10.73, 19.14], [1.65, 6.66, 19.76], [2.87, 8.48, 20.39], [1.43, 10.2, 20.83], [0.0, 6.23, 21.64], [-1.65, 8.05, 22.27], [0.0, 9.87, 22.9], [1.43, 5.9, 23.71], [2.87, 7.62, 24.15], [1.65, 9.44, 24.77], [-5.73, 5.37, 25.4], [-1.45, 7.06, 25.88], [0.13, 8.9, 26.75], [-4.52, 4.88, 27.24], [2.98, 6.65, 27.97], [1.46, 8.52, 28.89], [-5.79, 4.47, 29.06], [-1.18, 6.18, 30.18], [-0.13, 8.2, 30.51], [-4.18, 4.16, 30.59], [2.69, 4.28, 7.42], [6.6, 5.69, 6.96], [-3.15, 7.01, 8.21], [4.42, 3.37, 8.74], [5.82, 5.21, 9.0], [-6.92, 6.99, 9.73], [2.86, 2.94, 10.38], [-1.44, 10.55, 10.8], [-2.85, 6.56, 11.6], [-4.52, 8.38, 12.24], [5.73, 4.3, 12.87], [-7.17, 6.23, 13.69], [2.87, 2.05, 14.12], [-1.22, 9.77, 14.75], [2.87, 5.69, 15.38], [-4.3, 7.41, 15.81], [-2.87, 9.34, 16.63], [4.08, 5.26, 17.26], [-5.73, 7.09, 17.88], [-1.43, 9.02, 18.7], [2.87, 4.83, 19.14], [-4.08, 6.66, 19.76], [-2.87, 8.48, 20.39], [4.3, 4.3, 20.83], [-5.73, 6.23, 21.64], [1.22, 2.15, 22.27], [2.87, 3.97, 22.9], [-4.3, 5.9, 23.71], [-2.87, 7.62, 24.15], [4.52, 3.54, 24.77], [5.73, 5.37, 25.4], [1.49, 1.24, 25.82], [2.99, 3.15, 26.8], [7.03, 4.89, 27.19], [-2.65, 6.49, 28.06], [-4.04, 8.54, 28.76], [5.83, 4.56, 29.07], [-7.0, 6.26, 29.79], [2.87, 2.21, 30.23], [-1.19, 10.22, 30.67], [-3.05, 4.28, 7.42], [0.87, 5.69, 6.96], [-0.28, 1.11, 8.21], [-1.32, 3.37, 8.74], [0.08, 5.21, 9.0], [4.55, 6.99, 9.73], [-2.87, 2.94, 10.38], [1.43, 4.65, 10.8], [0.02, 0.66, 11.6], [-1.65, 2.48, 12.24], [0.0, 4.3, 12.87], [4.3, 6.23, 13.69], [-2.87, 2.05, 14.12], [1.65, 3.87, 14.75], [-2.87, 5.69, 15.38], [-1.43, 1.51, 15.81], [0.0, 3.44, 16.63], [-1.65, 5.26, 17.26], [5.73, 7.09, 17.88], [1.43, 3.12, 18.7], [-2.87, 4.83, 19.14], [7.39, 6.66, 19.76], [0.0, 2.58, 20.39], [-1.43, 4.3, 20.83], [5.73, 6.23, 21.64], [4.08, 8.05, 22.27], [-2.87, 3.97, 22.9], [7.17, 5.9, 23.71], [0.0, 1.72, 24.15], [-1.22, 3.54, 24.77], [0.0, 5.37, 25.4], [4.33, 7.1, 25.86], [-2.73, 3.08, 26.79], [1.21, 4.93, 27.25], [0.03, 0.83, 27.82], [-1.3, 2.72, 28.88], [0.08, 4.52, 29.19], [4.6, 6.26, 29.91], [-2.91, 2.31, 30.45], [1.91, 4.22, 30.48], [-5.34, 5.35, 50.64], [1.14, 1.37, 49.87], [5.37, 7.28, 49.86], [0.01, 4.37, 49.95], [-2.11, 4.38, 49.96], [-5.36, 3.69, 49.34], [-1.05, 1.87, 47.81], [-3.2, 4.06, 47.14], [1.1, 4.05, 47.12], [4.3, 7.02, 47.1], [2.19, 7.02, 47.11], [-1.06, 6.17, 46.43], [-5.33, 4.51, 44.96], [-7.52, 6.63, 44.29], [5.4, 6.66, 44.27], [-0.0, 3.66, 44.27], [-2.11, 3.73, 44.29], [3.22, 8.79, 43.61], [-1.03, 1.2, 42.12], [-3.21, 3.32, 41.45], [1.1, 3.35, 41.44], [-4.3, 6.25, 41.44], [-6.42, 6.32, 41.45], [-1.09, 5.48, 40.77], [-5.33, 3.79, 39.29], [1.09, 5.91, 38.61], [-3.2, 5.94, 38.6], [-0.0, 2.94, 38.6], [-2.11, 3.01, 38.62], [3.22, 8.07, 37.93], [-1.05, 6.34, 36.45], [-3.26, 2.62, 35.76], [1.08, 2.61, 35.77], [-4.31, 5.64, 35.78], [-6.42, 5.63, 35.74], [-1.04, 4.72, 35.08], [3.19, 9.06, 33.79], [1.11, 5.26, 33.02], [-3.13, 5.33, 32.97], [-0.04, 2.24, 32.87], [-2.14, 2.17, 32.73], [3.19, 7.39, 32.51], [3.26, 5.35, 50.64], [1.14, 7.27, 49.87], [-3.23, 7.28, 49.86], [0.01, 10.27, 49.95], [-2.11, 10.28, 49.96], [3.25, 3.69, 49.34], [-1.05, 7.77, 47.81], [5.4, 4.06, 47.14], [1.1, 9.95, 47.12], [-4.3, 7.02, 47.1], [-6.41, 7.02, 47.11], [7.54, 6.17, 46.43], [3.27, 4.51, 44.96], [1.09, 6.63, 44.29], [-3.2, 6.66, 44.27], [-0.0, 9.56, 44.27], [-2.11, 9.63, 44.29], [3.22, 2.89, 43.61], [-1.03, 7.1, 42.12], [-3.21, 9.22, 41.45], [1.1, 9.25, 41.44], [4.3, 6.25, 41.44], [2.19, 6.32, 41.45], [7.52, 5.48, 40.77], [3.27, 3.79, 39.29], [-7.52, 5.91, 38.61], [5.4, 5.94, 38.6], [-0.0, 8.85, 38.6], [-2.11, 8.91, 38.62], [-5.39, 8.07, 37.93], [7.55, 6.39, 36.4], [-3.19, 8.57, 35.84], [1.09, 8.57, 35.77], [4.31, 5.57, 35.77], [2.2, 5.58, 35.83], [-1.08, 10.7, 35.0], [3.29, 3.12, 33.71], [-7.53, 5.29, 32.75], [5.34, 5.2, 32.8], [0.02, 8.06, 32.9], [-2.06, 8.1, 33.14], [-5.29, 7.38, 32.41]], "largest_force_eV_per_A": 0.028}, "run_times": ["structure search with the learned potential PET-MAD and D3 (204 atoms): 574 s on 16 vCPUs (AMD EPYC).", "r²SCAN+rVV10 potentials and edges of a bulk crystal in our DFT code, 2 runs (6 to 8 atoms): 5 to 6 s each on 16 vCPUs (AMD EPYC).", "HSE06 band edges of a bulk crystal in our DFT code, 2 runs (6 to 8 atoms): 10 to 11 s each on 16 vCPUs (AMD EPYC).", "r²SCAN+rVV10 relaxation of a slab in our DFT code, 5 runs (84 to 204 atoms): 85 to 541 s each on 16 vCPUs (AMD EPYC).", "r²SCAN+rVV10 single point of a slab in our DFT code, 5 runs (84 to 204 atoms): 45 to 229 s each on 16 vCPUs (AMD EPYC)."]}